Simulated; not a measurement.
{"formula": "MgAu11", "space_group": "Cmmm", "property": "orbital make-up of the electronic states", "method": {"name": "r²SCAN, with Löwdin's projections of the states", "program": "our DFT code", "known_error": "In our tests on 61 crystals, our DFT code and VASP agreed within 0.05 eV on a centre and 1 point on a share nine times in ten, but another choice of orbitals often changes a share by 10 to 60% of itself, and typically moves a centre by 0.1 eV, or by 0.3 for an early metal's d and 0.7 for a metal's p."}, "notes": ["Our DFT code projects the states on free atoms' orbitals, made orthogonal by Löwdin's method, and our own script averages over energy, so counts and shares are approximate.", "A shell's centre is the mean energy of the middle 80% of its filled states, over all its element's atoms, and its marks are the means around their 10% and 90% points. Its count includes its share of the bonds, so a formally empty shell has one too.", "Energies are from the Fermi level, and states are counted down to −12 eV. A shell may have gaps between its marks, so its centre is a mean and needn't be a level. Weight in a distant band can pull a mark far out, and the centre too.", "Densities of states are of both spins, and are converged to about 5%, except beside narrow peaks and in dips. Those at the Fermi level are averaged over about 0.1 eV, so beside a steep edge they take in its tail.", "These states are calculated without spin–orbit coupling, which would split Au 5d."], "caution": "Some of these results are doubtful; see the notes after them.", "structure": {"cell": {"a": 4.064, "b": 12.45, "c": 8.277}, "sites": [["Mg", "2a", 0, 0, 0], ["Au", "2d", 0, 0, 0.5], ["Au", "4i", 0, 0.3369, 0], ["Au", "4j", 0, 0.3342, 0.5], ["Au", "4l", 0, 0.5, 0.2445], ["Au", "8n", 0, 0.1658, 0.248]], "relaxed_in": "r²SCAN", "starting_structure": "a guess, made by putting other elements into another crystal's structure, and relaxing or resizing it with learned potentials"}, "values": {"filled_shells": {"Au 5d": {"electrons_per_atom": 9.8, "centre_eV": -4.42, "lower_mark_eV": -6.4, "upper_mark_eV": -2.5}}, "states_at_the_fermi_level_per_eV_per_atom": 0.28, "mean_states_per_eV_per_atom_in_ranges_from_the_fermi_level": {"−1.5 to 0 eV": 0.27, "−0.3 to 0 eV": 0.29, "0 to 0.3 eV": 0.28, "0 to 1.5 eV": 0.27}, "shares_at_the_fermi_level_percent": {"Au 5d": 28, "the rest": 72}, "states_at_the_fermi_level_per_eV_per_atom_of_its_element": {"Au 5d": 0.086}}, "ground_state": {"method": "r²SCAN", "program": "our DFT code", "energy_above_hull_meV_per_atom": 3, "magnetic_order": "none"}, "notes_on_the_results": {"notes": ["Within 1.5 eV of the Fermi level the density of states, per eV and atom and averaged over about 0.1 eV, is highest (0.30) at the lower end of that range. Within 1.5 eV of the Fermi level it is lowest (0.24) at −0.60 eV.", "The rest of the states lies in shells that aren't named, such as most elements' outer s, or in no orbital, as between the atoms. At the Fermi level it is so large that the named shells are a poor description. Most metals' empty p shells aren't projected on, so their neighbours' counts and shares take in part of that weight."]}, "run_times": {"this_property": ["Our DFT code, r²SCAN single point with density of states (12 atoms, 405 k-points, 2,312-point k-mesh for the density of states): 46 s on 16 vCPUs (AMD EPYC)."]}}